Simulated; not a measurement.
{"formula": "Ra3CeInS6", "space_group": "R-3c", "property": "magnetic ordering temperature, exchange couplings and magnons", "method": {"name": "r²SCAN linear response, with a classical Monte Carlo", "program": "The DFT code and UppASD 6.0.2", "known_error": "Our tests had too few crystals with such spins to give its error."}, "notes": ["These values belong to the calculated collinear order, which may well not be the real one, and another order would have others.", "The spins are turned slightly, with all the electrons free to relax, and the energy is mapped on E = −Σ J e·e over pairs of unit vectors, so a positive J favours parallel spins.", "The response is on a k-mesh of 24 points, with 452 empty bands and a smearing of 0.05 eV.", "The Curie–Weiss temperature is much rougher than an ordering temperature, and can have the wrong sign where couplings compete.", "With the same couplings, quantum spins S would have mean-field and Curie–Weiss temperatures (S + 1)/S times as large as these classical ones.", "The remaining notes are on the crystal's structure and ground state.", "Nearly all the compounds of Ra from which the hull is built are copies of like elements' compounds, so a missing competing phase is likelier than usual.", "r²SCAN leaves the 4f electron of trivalent Ce at the Fermi level, which can make an insulator a metal. A partly filled 4f shell has several states in r²SCAN, and a calculation can end in one that is up to 0.1 eV per atom above the lowest.", "r²SCAN+rVV10 can choose the wrong magnetic order, or give one to a crystal that really has none."], "caution": "Some of these results are doubtful; see the notes after them.", "structure": {"cell": {"a": 12.414, "c": 14.164}, "sites": [["Ra", "18e", 0.3786, 0, 0.25], ["Ce", "6a", 0, 0, 0.25], ["In", "6b", 0, 0, 0], ["S", "36f", 0.0267, 0.1821, 0.3863]], "relaxed_in": "r²SCAN+rVV10", "starting_structure": "a guess, made by putting other elements into another crystal's structure, with its cell estimated from like compounds, by learned potentials and a fit to DFT's volumes"}, "values": {"neel_temperature_K": null}, "ground_state": {"method": "r²SCAN+rVV10", "program": "dft", "energy_above_hull_meV_per_atom": 0, "magnetic_order": "antiferromagnetic", "kind_of_order_is_decided_in_this_method": false}, "notes_on_the_results": {"notes": ["Because of the f moments of Ce, none of the figures below is given as a value.", "In this calculation it is an insulator. Its spins are Ce 1.00 μB, with what they induce around them. Spin–orbit coupling is left out, and the functional describes the f moments of Ce badly, so what follows may be far from the truth.", "The chief couplings in meV, each with the first atom's number of such neighbours and how their spins lie: Ce–Ce 0.00 (2 at 7.08 Å, half opposed).", "All of one atom's couplings add up to: Ce +0.02 meV. In such a sum each counts as positive where it favours this order. The model fades them out between 7 and 14 Å, and each sum is of the faded ones, though the chief couplings are given whole. Pairs that the crystal's symmetry relates have different couplings in this order, which no Heisenberg model on a rigid lattice would give. The couplings are therefore averaged, and then add up to: Ce −0.01 meV.", "Cooled in UppASD, the model ends in a spiral or canted state, 0.02 meV per spin below this order. In that state the Ce–Ce pairs at 7.55 Å that are opposed in this order have a mean cosine of +0.09, and the Ce–Ce pairs at 8.58 Å that are parallel in this order have a mean cosine of −0.98. That is for the averaged couplings. With those that were calculated, a small turn lowers this order's energy markedly, so a canted state or another order may lie lower.", "In a classical Monte Carlo (UppASD) the cooled state orders at 0.07 K, against 0.10 K in mean field. That state isn't the collinear order that was calculated. Couplings from small turns may not hold so far from the calculated order, so they suggest only that turning some spins would lower it. The order's stiffness depends on distant couplings, which fade out of the model between 7 and 14 Å, so the Monte Carlo's figure is rough. The Curie–Weiss temperature is −0.06 K for these classical spins.", "In our tests this response put near neighbours' couplings up to about 4 meV too far in favour of the order that it started from. With couplings as weak as these, that can decide whether the order is stable, and raise its temperature and its magnons' energies and speeds.", "The remaining notes are on the crystal's structure and ground state.", "The magnetic order is undecided, since the states that were compared may fill their orbitals differently.", "Beside the open 4f shell of trivalent Ce, the gap in r²SCAN+rVV10 usually opens at the 4f levels, and one of this size was typically a third of HSE06's in our tests."]}, "run_times": {"this_property": ["r²SCAN single point (44 atoms, 16 k-points, spin-polarised, light settings): 4.0 min on 16 vCPUs (AMD EPYC).", "r²SCAN single point with exchange couplings (44 atoms, 24 k-points, spin-polarised): 28 min on 32 vCPUs (Intel Xeon).", "UppASD, classical Heisenberg Monte Carlo temperature scan with the model's ground state (4 spins and 64 couplings per cell, supercells of some thousands of spins): 3.0 min on 16 vCPUs (AMD EPYC).", "Together these used 17 vCPU-hours."]}}